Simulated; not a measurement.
{"subject": "a clean grain boundary", "material": "Al3Sc (L12)", "boundary": "Σ5 (001) twist boundary", "method": "Plane-wave PAW DFT in our DFT code, at 0 K, without vibrations or spin–orbit coupling. The cell is a periodic bicrystal of 120 atoms, with two equivalent boundaries about 13 Å apart. r²SCAN relaxed its atoms (to 0.01 eV/Å, from a shaken start in place of the program's test for saddles) and its third vector, with the other two held at r²SCAN's bulk lattice. The boundary's energy is the bicrystal's excess over the perfect crystal, on the same k-points in the plane. The work of separation is the energy to part one boundary into two faces in the same repeat, so it has no plastic work and no larger reconstruction. The faces are as the cut leaves them, and may keep part of the boundary. r²SCAN relaxed the faces on a coarser mesh, and their energy is on the bicrystal's. The values in PBEsol and RPBE are single points on r²SCAN's structures, scaled evenly to each method's own bulk volume. The bicrystal's mesh has 50 k-points, a Gaussian smearing of 0.15 eV is extrapolated to none, and the smooth cutoff's middle is 450 eV in r²SCAN, 450 eV in PBEsol and 450 eV in RPBE. The search for lower electronic states was on for these energies.", "search": "Potentials only proposed the structures. 8,237 trials, many with annealing, varied the grains' slide and the boundary's number of atoms, in one coincidence cell alone, at the crystal's own composition. Most ran on the learned potential NEP89, and the learned potential PET-MAD ranked the best. The first two searches, which were independent, ended on the same energy. r²SCAN relaxed 4 candidates, and this is the lowest that ended soundly, or the simplest within 0.003 J/m² plus 0.7% of it. The cut is the weakest that the potential found among 109 flat and wavy ones, with the two weakest compared in r²SCAN.", "lab_check": "Our energies of conducting compounds' boundaries have no lab check, as we found no usable measurement.", "our_tests": "These are of samples from all our crystals. Of 62 boundaries searched again, about three times as long and from other seeds, 4 fell by 3 to 5% in energy and no other by over 1%. In 30, grains 1.7 times as thick changed the energy by 1.3% on average (at most 6.5%), and the excess volume by 0.03 Å (10% of its mean). Relaxing 13 again, with no symmetry and the program's own tolerances and test for saddles, left 12 within 0.5%, while one grain of the other transformed. On six, VASP's r²SCAN was within 3% of our DFT code's in the work of separation, and in the energy within 4%, or 0.003 J/m² for a twin of 0.02.", "doubts": ["Its work of separation is an upper bound, as a larger repeat or a further search may find a weaker cut."], "geometry": {"disorientation_deg": 36.9, "lower_grain's_directions": {"x": "[310]", "y": "[-130]"}, "r²SCAN_lattice_constants_A": [4.087, 4.087, 4.087], "in_series": ["twist on (001), at 36.9° (the twist angle)"]}, "boundary_energy_J_m2": {"r²SCAN": 0.87, "PBEsol": 0.887, "RPBE": 0.738}, "work_of_separation_J_m2": {"r²SCAN": 2.13, "PBEsol": 2.28, "RPBE": 1.79}, "agreement": "The methods agree on the sign of the boundary's energy, and span 17% of r²SCAN's value. The methods agree on the sign of the work of separation, and span 23% of r²SCAN's value.", "r²SCAN_form": {"about": "A bond joins unlike atoms within 3.61 Å, so any between like atoms go uncounted. An atom is disturbed if its nearest shells, of twelve or more atoms, lie, as a root mean square, over a tenth of the shortest bond from their places in either grain. A hole's radius is the distance from its middle to the nearest nucleus. Counts are for one boundary.", "excess_volume_A3_per_A2": 0.35, "repeat_in_coincidence_cells": 1, "repeat's_area_A2": 83.5, "the_boundary's_plane_is": "no mirror or glide plane", "disturbed_atoms_per_nm2": 33.5, "net_bonds_missing_per_nm2": 0.0, "bonds_cut_in_separation_per_nm2": 24.0, "shortest_distances_A": {"bicrystal": {"Al–Al": 2.59, "Al–Sc": 2.82, "Sc–Sc": 3.96}, "bulk": {"Al–Al": 2.89, "Al–Sc": 2.89, "Sc–Sc": 4.09}}, "roomiest_hole's_radius_A": {"bicrystal": 2.21, "bulk": 2.04}}, "r²SCAN_sites": {"about": "The 12 most disturbed of the boundary's unlike sites, and then the bulk's.", "columns": ["element", "height_over_the_boundary_A", "in_each_repeat", "bonds", "shortest_bond_A", "mean_bond_A", "voronoi_volume_A3"], "rows": [["Al", 0.01, 2, 4, 2.94, 2.95, 18.9], ["Al", 0.03, 2, 4, 2.91, 3.09, 18.2], ["Al", 0.02, 2, 4, 2.91, 3.08, 18.0], ["Al", 0.02, 2, 4, 2.92, 3.11, 18.2], ["Al", 0.0, 2, 4, 2.92, 3.1, 18.1], ["Sc", 2.27, 2, 12, 2.87, 2.94, 18.5], ["Al", 2.36, 2, 4, 2.83, 2.89, 17.0], ["Al", 2.39, 2, 4, 2.83, 2.88, 17.0], ["Al", 2.34, 2, 4, 2.84, 2.89, 17.1], ["Al", 2.36, 2, 4, 2.83, 2.89, 17.0], ["Sc", 2.09, 2, 12, 2.83, 2.98, 18.7], ["Sc", 2.12, 2, 12, 2.83, 2.97, 18.6], ["Sc", "bulk", null, 12, 2.89, 2.89, 17.1], ["Al", "bulk", null, 4, 2.89, 2.89, 17.1]]}, "r²SCAN_other_forms": [{"repeat_in_coincidence_cells": 1, "boundary_energy_J_m2": 0.921, "excess_volume_A3_per_A2": 0.4}], "r²SCAN_structure": {"about": "The relaxed bicrystal, in Cartesian Å. One boundary lies at z = 12.62, and the other at about 0.", "cell": [[6.461, -6.461, 0.0], [6.461, 6.461, 0.0], [3.778, -1.214, 25.219]], "atoms": ["Al 7.76 -2.59 0.00", "Al 2.73 1.36 0.01", "Al 3.83 -1.17 0.02", "Al 5.24 2.45 0.03", "Al 6.36 -0.06 0.04", "Sc 1.83 -0.59 2.07", "Sc 9.76 -3.14 2.10", "Sc 5.76 -2.03 2.11", "Sc 7.19 1.88 2.12", "Al 4.52 0.64 2.13", "Sc 11.00 0.64 2.28", "Al 9.64 3.28 2.35", "Al 8.35 -0.69 2.37", "Al 7.16 -4.47 2.38", "Al 5.86 4.47 2.40", "Al 3.87 -1.26 4.21", "Al 2.62 1.29 4.21", "Al 6.43 0.00 4.22", "Al 5.17 2.55 4.22", "Al 7.76 3.88 4.27", "Al 7.75 -2.58 4.27", "Al 9.04 1.29 4.27", "Al 5.17 -3.86 4.28", "Al 12.94 0.00 4.28", "Al 10.34 -1.31 4.28", "Al 8.40 -0.65 6.30", "Al 5.82 4.52 6.31", "Sc 1.95 -0.64 6.31", "Sc 5.81 -1.92 6.31", "Al 9.69 3.23 6.31", "Sc 9.69 -3.23 6.31", "Al 7.11 -4.52 6.31", "Sc 10.97 0.64 6.31", "Sc 7.11 1.92 6.31", "Al 4.52 0.65 6.32", "Al 12.90 0.00 8.34", "Al 9.05 -5.15 8.34", "Al 7.75 3.86 8.35", "Al 3.89 -1.29 8.35", "Al 5.17 2.58 8.35", "Al 5.16 -3.88 8.36", "Al 7.75 -2.55 8.40", "Al 6.49 0.00 8.40", "Al 10.31 -1.29 8.41", "Al 9.06 1.26 8.41", "Al 7.06 -4.47 10.22", "Al 12.22 -1.99 10.24", "Al 4.58 0.69 10.25", "Al 9.74 3.18 10.27", "Sc 1.93 -0.64 10.35", "Al 8.40 -0.64 10.49", "Sc 5.73 -1.88 10.50", "Sc 7.16 2.03 10.51", "Sc 9.63 -3.32 10.52", "Sc 11.09 0.59 10.55", "Al 6.57 0.06 12.58", "Al 7.68 -2.45 12.59", "Al 9.10 1.17 12.60", "Al 10.19 -1.36 12.61", "Al 5.16 2.59 12.62", "Al 7.64 -5.27 12.62", "Al 5.13 -3.83 12.62", "Al 13.02 -1.33 12.63", "Al 3.71 0.09 12.64", "Al 9.07 4.02 12.64", "Sc 9.58 -4.38 14.69", "Sc 12.13 0.62 14.70", "Sc 4.56 -1.84 14.72", "Sc 7.12 3.19 14.73", "Al 14.82 -0.60 14.74", "Sc 8.36 -0.62 14.88", "Al 5.72 0.74 14.96", "Al 7.00 -3.25 14.98", "Al 9.69 2.03 14.98", "Al 10.99 -1.95 15.01", "Al 3.80 0.05 16.82", "Al 7.70 -5.16 16.82", "Al 9.01 3.95 16.83", "Al 12.91 -1.25 16.83", "Al 11.58 2.62 16.88", "Al 11.58 -3.84 16.88", "Al 7.70 1.35 16.88", "Al 6.39 -1.25 16.88", "Al 8.99 -2.57 16.89", "Al 10.31 0.04 16.89", "Sc 4.46 -1.88 18.92", "Sc 7.08 3.29 18.92", "Al 10.94 -1.91 18.92", "Al 7.05 -3.20 18.92", "Al 14.81 -0.61 18.92", "Sc 8.35 -0.61 18.92", "Al 9.65 1.99 18.92", "Al 5.76 0.69 18.92", "Sc 9.63 -4.50 18.92", "Sc 12.24 0.67 18.92", "Al 6.39 -1.25 20.95", "Al 7.71 1.35 20.95", "Al 9.00 -2.56 20.96", "Al 10.31 0.04 20.96", "Al 11.58 -3.83 20.96", "Al 11.58 2.63 20.96", "Al 10.26 -6.42 21.01", "Al 7.70 -5.16 21.01", "Al 9.00 3.94 21.02", "Al 12.90 -1.27 21.02", "Al 5.71 0.73 22.83", "Al 7.01 -3.24 22.86", "Al 9.70 2.03 22.86", "Al 10.98 -1.95 22.88", "Sc 8.34 -0.60 22.96", "Al 14.81 -0.61 23.10", "Sc 9.58 -4.40 23.11", "Sc 12.14 0.63 23.12", "Sc 4.57 -1.83 23.14", "Sc 13.58 -3.29 23.15", "Al 14.10 1.22 25.20", "Al 12.99 -1.31 25.20", "Al 10.15 -6.34 25.21", "Al 11.57 2.62 25.22", "Al 9.06 4.06 25.22"]}, "run_times": ["search for the boundary's low forms, on the learned potential NEP89 (in LAMMPS) and the learned potential PET-MAD, 4 runs: 918 to 2,019 s each on 16 vCPUs (AMD EPYC, Intel Xeon).", "r²SCAN relaxation of the bulk, in our DFT code (4 atoms): 14 s on 16 vCPUs (AMD EPYC).", "r²SCAN relaxation of one form of the boundary, with single points of it and of the perfect crystal, in our DFT code, 2 runs (120 atoms): 352 to 381 s each on 16 vCPUs (AMD EPYC).", "r²SCAN relaxation of one form of the boundary, with single points of it and of the perfect crystal, in our DFT code, 2 runs (140 atoms): 154 to 397 s each on 32 vCPUs (AMD EPYC, Intel Xeon).", "r²SCAN single points of the bicrystal and the perfect crystal, in our DFT code, 2 runs (120 to 140 atoms): 215 to 327 s each on 32 vCPUs (AMD EPYC).", "search for the weakest cut, on the learned potential PET-MAD (120 atoms): 89 s on 16 vCPUs (Intel Xeon).", "r²SCAN relaxation and single point of the cleaved cell, in our DFT code, 2 runs (120 atoms): 325 to 388 s each on 32 vCPUs (AMD EPYC).", "PBEsol relaxation of the bulk, in our DFT code (4 atoms): 10 s on 16 vCPUs (AMD EPYC).", "PBEsol single points of the bicrystal and the perfect crystal, in our DFT code (120 atoms): 252 s on 16 vCPUs (AMD EPYC).", "PBEsol single point of the cleaved cell, in our DFT code (120 atoms): 199 s on 32 vCPUs (AMD EPYC).", "RPBE relaxation of the bulk, in our DFT code (4 atoms): 14 s on 16 vCPUs (AMD EPYC).", "RPBE single points of the bicrystal and the perfect crystal, in our DFT code (120 atoms): 488 s on 16 vCPUs (Intel Xeon).", "RPBE single point of the cleaved cell, in our DFT code (120 atoms): 170 s on 32 vCPUs (AMD EPYC)."]}